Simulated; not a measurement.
{"series": "Ordered monolayers: R = 12,12,12-trifluorododecyl; bare Ag(111); 3.97 molecules per nm²", "what_changes": "the head", "about": "These values are gathered from the members' own records, and the series may have further members that aren't given here. A pair of members is compared in the methods that have both. The methods disagree on it if two put it in opposite orders, each by more than any stated margin, and it's otherwise too close to tell if one is within that margin. Signs are counted likewise. A percentage is null where the mean size is within the margin. Agreement between methods doesn't show that they're right.", "quantities": [{"quantity": "the energy of the equation, per molecule, in eV", "methods_and_checks": ["Plane-wave PAW DFT in VASP 6.6.1, at 0 K with no vibrations. rev-vdW-DF2 relaxed the structures, and r²SCAN+rVV10, optB88-vdW and BEEF-vdW are single points on those. These calculations missed our marks against measured monolayers, as their changes of work function are off by 69 to 87%, mostly too negative, and their energies are unchecked. A second, harder search of 55 random layers found a packing over 0.1 eV lower for 3 of them, by up to 0.3 eV (16%). It moved their changes of work function, which depend strongly on the packing, by about 0.14 eV (12%) on average, and by up to 1.6 eV."], "members": [{"member": "R–COOH → RCOO* + ½ H₂", "rev-vdW-DF2": -1.21, "r²SCAN+rVV10": -1.45, "optB88-vdW": -1.76, "BEEF-vdW": -0.91}, {"member": "R–PO(OH)₂ → RPO₃H* + ½ H₂", "rev-vdW-DF2": -2.09, "r²SCAN+rVV10": -2.42, "optB88-vdW": -2.68, "BEEF-vdW": -1.6}, {"member": "R–SH → RS* + ½ H₂", "rev-vdW-DF2": -1.67, "r²SCAN+rVV10": -1.89, "optB88-vdW": -2.12, "BEEF-vdW": -1.06}], "agreement": {"margin": 0.1, "all methods": {"on_each_member's_sign": {"agree": 3, "disagree": 0}, "on_each_pair's_order": {"agree": 3, "disagree": 0}}, "r²SCAN+rVV10 against rev-vdW-DF2": {"on_each_member's_sign": {"agree": 3, "disagree": 0}, "on_each_pair's_order": {"agree": 3, "disagree": 0}, "mean_difference": -0.263, "mean_absolute_difference_as_percent_of_the_mean_size": 15.9, "mean_absolute_difference_in_changes_between_members_as_percent_of_their_mean_size": 12.5}, "optB88-vdW against rev-vdW-DF2": {"on_each_member's_sign": {"agree": 3, "disagree": 0}, "on_each_pair's_order": {"agree": 3, "disagree": 0}, "mean_difference": -0.53, "mean_absolute_difference_as_percent_of_the_mean_size": 32.0, "mean_absolute_difference_in_changes_between_members_as_percent_of_their_mean_size": 15.9}, "BEEF-vdW against rev-vdW-DF2": {"on_each_member's_sign": {"agree": 3, "disagree": 0}, "on_each_pair's_order": {"agree": 3, "disagree": 0}, "mean_difference": 0.467, "mean_absolute_difference_as_percent_of_the_mean_size": 28.2, "mean_absolute_difference_in_changes_between_members_as_percent_of_their_mean_size": 35.2}}}, {"quantity": "the change of work function, in eV", "methods_and_checks": ["Plane-wave PAW DFT in VASP 6.6.1, at 0 K with no vibrations. rev-vdW-DF2 relaxed the structures, and r²SCAN+rVV10, optB88-vdW and BEEF-vdW are single points on those. These calculations missed our marks against measured monolayers, as their changes of work function are off by 69 to 87%, mostly too negative, and their energies are unchecked. A second, harder search of 55 random layers found a packing over 0.1 eV lower for 3 of them, by up to 0.3 eV (16%). It moved their changes of work function, which depend strongly on the packing, by about 0.14 eV (12%) on average, and by up to 1.6 eV."], "members": [{"member": "R–COOH → RCOO* + ½ H₂", "rev-vdW-DF2": 1.03, "r²SCAN+rVV10": 1.1, "optB88-vdW": 1.07, "BEEF-vdW": 1.25}, {"member": "R–PO(OH)₂ → RPO₃H* + ½ H₂", "rev-vdW-DF2": 0.63, "r²SCAN+rVV10": 0.69, "optB88-vdW": 0.66, "BEEF-vdW": 0.83}, {"member": "R–SH → RS* + ½ H₂", "rev-vdW-DF2": 0.41, "r²SCAN+rVV10": 0.49, "optB88-vdW": 0.44, "BEEF-vdW": 0.63}], "agreement": {"margin": 0.3, "all methods": {"on_each_member's_sign": {"agree": 3, "disagree": 0}, "on_each_pair's_order": {"agree": 2, "disagree": 0, "too_close_to_tell": 1}}, "r²SCAN+rVV10 against rev-vdW-DF2": {"on_each_member's_sign": {"agree": 3, "disagree": 0}, "on_each_pair's_order": {"agree": 2, "disagree": 0, "too_close_to_tell": 1}, "mean_difference": 0.07, "mean_absolute_difference_as_percent_of_the_mean_size": 10.1, "mean_absolute_difference_in_changes_between_members_as_percent_of_their_mean_size": 3.2}, "optB88-vdW against rev-vdW-DF2": {"on_each_member's_sign": {"agree": 3, "disagree": 0}, "on_each_pair's_order": {"agree": 2, "disagree": 0, "too_close_to_tell": 1}, "mean_difference": 0.0333, "mean_absolute_difference_as_percent_of_the_mean_size": 4.8, "mean_absolute_difference_in_changes_between_members_as_percent_of_their_mean_size": 1.6}, "BEEF-vdW against rev-vdW-DF2": {"on_each_member's_sign": {"agree": 3, "disagree": 0}, "on_each_pair's_order": {"agree": 2, "disagree": 0, "too_close_to_tell": 1}, "mean_difference": 0.213, "mean_absolute_difference_as_percent_of_the_mean_size": 30.9, "mean_absolute_difference_in_changes_between_members_as_percent_of_their_mean_size": 3.2}}}]}